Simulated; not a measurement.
{"material": "F-43m AlP(110) on P6₃/m LaBr₃(11-20)", "family": "junctions of semiconductors and insulators", "design": {"substrate": "LaBr3", "film": "AlP", "fit": 1}, "method": "One abrupt interface between two stoichiometric slabs in vacuum, at 0 K, with the film strained to the substrate. Indices are on the axes of each space group's standard setting. Each crystal was relaxed beforehand in r²SCAN+rVV10 in VASP. The learned potential PET-MAD ranked its faces and endings, and with D3 chose the arrangement, and but for magnetic metals and some other magnets set the film's thinning and inner displacements and each slab's far face, which DFT holds as they are. r²SCAN+rVV10 in our DFT code (PAW, 480 eV, dipole correction) relaxed up to 6 Å on each side of the interface, and the same atoms of each slab alone, for up to three pairs of endings. The values are those of the pair with the highest work of separation less the cost of its two cuts, which is the potential's less what the bare slabs gain in DFT. Band edges are those of the unstrained bulk crystals in HSE06, plus any spin–orbit shift from r²SCAN in VASP, lined up by the atoms' potentials in each slab's middle, and followed to the interface along any field there.", "check_against_measurements": {"summary": "The valence offsets were compared with published measurements on 103 pairs, whatever face was measured, and the conduction offsets on 40, many of them derived from measured gaps. They were 0.91 and 0.93 eV off (root mean square). Half of the valence offsets were within 0.38 eV, but 19 missed by over 1 eV, and the worst by 3.9 eV. Sorted afterwards, those with a face that is said to be made neutral by a partly filled plane, or with a warning of a field, did no better than predicting no change, and those with a gap of over 6 eV were about 1.2 eV off. The work and the dipole are unchecked. About a fifth of the library was added after this comparison: most of its magnets, ordered alloys and semimetals, every crystal of over 24 atoms, and those with Pr, Nd or a noble gas.", "properties": {"valence offset": {"bar": "missed, with a mean error in a change of 0.92 eV, against a bar of 0.35 and 1.76 for predicting no change", "least_change_taken_as_resolved": "0.95 eV"}, "conduction offset": {"bar": "missed, with a mean error in a change of 0.70 eV, against a bar of 0.35 and 1.42 for predicting no change", "least_change_taken_as_resolved": "0.95 eV"}}}, "known_limit": "Our DFT code often warns that a k-mesh, which is shifted off Γ, lacks the crystal's symmetry. For 107 bulk crystals with that warning, the HSE06 gaps were within 0.1 eV of VASP's. Its effect on the slabs is untested.", "warnings": ["Nothing tests how far the two crystals would react in time, or whether this interface could be grown. Other faces, endings or oxygen contents can give very different values."], "caution": "Some of these results are doubtful; see the notes after them.", "substrate": {"formula": "LaBr3", "space_group": "P6_3/m", "lattice_lengths_A": [7.973, 7.973, 4.515], "face": "(11-20)", "cells_in_the_ending": 1, "outer_planes_before_relaxing": "Br, Br at 0.8 Å, Br at 1.3 Å, La₂ at 2.1 Å (the cut goes through a plane of Br₂, and leaves it partly filled, with Br)", "on_the_relaxed_bare_face": "each element's outermost atom lies at a depth of 0.0 Å for Br and 2.0 Å for La", "hse06_gap_eV": 4.4, "r2scan_rvv10_gap_without_spin_orbit_coupling_eV": 3.61, "spin_orbit_coupling_included": true, "bare_ionisation_energy_eV": 7.65, "bare_electron_affinity_eV": 3.24}, "film": {"formula": "AlP", "space_group": "F-43m", "lattice_lengths_A": [5.464, 5.464, 5.464], "face": "(110)", "cells_in_the_ending": 1, "outer_planes_before_relaxing": "AlP, AlP at 1.9 Å", "on_the_relaxed_bare_face": "each element's outermost atom lies at a depth of 0.0 Å for P and 0.6 Å for Al", "note": "The lattice lengths are the unstrained crystal's, and the bare levels the strained film's.", "hse06_gap_eV": 2.27, "r2scan_rvv10_gap_without_spin_orbit_coupling_eV": 1.86, "spin_orbit_coupling_included": false, "bare_ionisation_energy_eV": 6.25, "bare_electron_affinity_eV": 3.99}, "fit": "6 cells of AlP(110) on 2 of LaBr₃(11-20), with [1-1-1] along [0001], in 124.7 Å² and 200 atoms; the film is strained by +3.2% and −4.6% in the plane and +0.3% along its normal", "values": {"valence_offset_eV": 2.04, "conduction_offset_eV": -0.1, "work_of_separation_J_per_m2": 0.25, "shortest_distance_across_A": 2.46, "interface_dipole_eV": 0.65, "alignment": "between types I and II, as the two conduction edges are nearly level"}, "standard_errors": {}, "definitions": {"valence_offset_eV": "The film's valence edge less the substrate's.", "conduction_offset_eV": "The film's conduction edge less the substrate's.", "work_of_separation_J_per_m2": "The energy to part the interface into two relaxed slabs, with the film still strained.", "shortest_distance_across_A": "The shortest distance between an atom of the substrate and one of the film.", "interface_dipole_eV": "How far joining raises the film's levels against the substrate's, from where a common vacuum level puts them."}, "search": ["the learned potential PET-MAD, with D3's dispersion, relaxed 32 placings, and has a work of separation of 0.36 J/m² for this one", "LaBr₃ ends, before relaxing and in one cell of its face, in Br, Br at 0.8 Å, Br at 1.3 Å, La₂ at 2.1 Å (the cut goes through a plane of Br₂, and leaves it partly filled, with Br)", "AlP ends, before relaxing and in one cell of its face, in AlP, AlP at 1.9 Å"], "other_endings": [], "bonding": "shortest distance across 2.46 Å (Al–Br, the film's atom first); contacts within 1.17 times their covalent radii and 0.7 Å of both atoms' shortest: Al–Br 4.0 per nm² at 2.46–2.62 Å, P–La 1.6 per nm² at 3.02–3.19 Å", "structure": {"cell_A": [[9.03, 0.0, 0.0], [0.0, 13.81, 0.0], [0.0, 0.0, 53.76]], "symbols": "Br Br Br La La Br Br Br Br Br Br La La Br Br Br Br Br Br La La Br Br Br Br Br Br La La Br Br Br Br Br Br La La Br Br Br Br Br Br La La Br Br Br Br Br Br La La Br Br Br Br Br Br La La Br Br Br Br Br Br La La Br Br Br Br Br Br La La Br Br Br Al P Al P Al P Al P Al P Al P Al P Al P Al P Al P Al P Al P Al P Al P Al P Al P Al P Al P Al P Al P Al P Al P Al P Al P Al P Al P Al P Al P Al P Al P Al P Al P Al P Al P Al P Al P Al P Al P Al P Al P Al P Al P Al P Al P Al P Al P Al P Al P Al P Al P Al P Al P Al P Al P Al P Al P Al P Al P Al P Al P", "substrate_atoms": 80, "positions_from_the_learned_potential_A": [[3.39, 11.43, 7.32], [1.13, 0.56, 8.03], [1.13, 4.01, 8.29], [3.39, 2.32, 9.39], [1.13, 11.55, 9.33], [3.39, 9.52, 10.17], [3.39, 13.23, 10.6], [3.39, 4.84, 11.18], [1.13, 2.05, 11.48], [1.13, 7.49, 12.07], [1.13, 11.14, 12.46], [3.39, 9.21, 13.31], [1.13, 4.6, 13.31], [3.39, 2.66, 14.15], [3.39, 6.31, 14.57], [3.39, 11.75, 15.18], [1.13, 8.97, 15.41], [1.13, 0.6, 16.03], [1.13, 4.25, 16.44], [3.39, 2.3, 17.29], [1.13, 11.51, 17.29], [3.39, 9.56, 18.14], [3.39, 13.21, 18.55], [3.39, 4.84, 19.17], [1.13, 2.06, 19.4], [1.13, 7.5, 20.02], [1.13, 11.15, 20.43], [3.39, 9.21, 21.28], [1.13, 4.6, 21.28], [3.35, 2.53, 22.09], [3.39, 6.26, 22.49], [3.31, 11.95, 23.78], [1.4, 8.89, 23.47], [0.67, 0.8, 24.26], [1.21, 4.35, 24.57], [3.17, 2.2, 25.05], [1.3, 10.89, 25.75], [4.26, 9.44, 26.71], [2.25, 0.14, 27.15], [8.01, 5.27, 26.96], [7.91, 11.43, 7.32], [5.65, 0.56, 8.03], [5.65, 4.01, 8.29], [7.9, 2.32, 9.39], [5.64, 11.55, 9.33], [7.9, 9.52, 10.17], [7.9, 13.23, 10.6], [7.9, 4.84, 11.18], [5.65, 2.05, 11.48], [5.64, 7.49, 12.07], [5.64, 11.14, 12.46], [7.9, 9.21, 13.31], [5.64, 4.6, 13.31], [7.9, 2.66, 14.15], [7.9, 6.31, 14.57], [7.9, 11.75, 15.18], [5.64, 8.97, 15.41], [5.64, 0.6, 16.03], [5.64, 4.25, 16.44], [7.9, 2.3, 17.29], [5.64, 11.51, 17.29], [7.9, 9.56, 18.14], [7.9, 13.21, 18.55], [7.9, 4.84, 19.17], [5.64, 2.06, 19.4], [5.64, 7.5, 20.02], [5.64, 11.15, 20.43], [7.9, 9.21, 21.28], [5.64, 4.6, 21.28], [7.84, 2.8, 22.29], [7.91, 6.36, 22.57], [8.12, 11.71, 23.19], [5.54, 8.98, 23.34], [5.79, 0.57, 24.47], [5.42, 4.28, 24.44], [7.75, 2.69, 25.6], [5.95, 11.37, 25.15], [7.97, 9.21, 25.71], [8.11, 12.5, 26.83], [5.12, 2.43, 27.29], [7.01, 9.64, 45.82], [4.83, 9.4, 46.44], [4.22, 10.45, 44.4], [7.93, 8.13, 44.3], [7.24, 9.32, 42.36], [4.91, 9.31, 42.41], [4.23, 10.46, 40.45], [7.94, 8.14, 40.45], [7.24, 9.31, 38.51], [4.93, 9.29, 38.52], [4.23, 10.46, 36.58], [7.94, 8.14, 36.58], [7.24, 9.31, 34.64], [4.93, 9.29, 34.64], [4.23, 10.48, 32.71], [7.92, 8.15, 32.73], [7.2, 9.32, 30.79], [4.87, 9.26, 30.8], [4.12, 10.58, 29.01], [7.76, 8.27, 28.82], [7.01, 2.74, 45.82], [4.83, 2.5, 46.44], [4.22, 3.54, 44.4], [7.93, 1.23, 44.3], [7.24, 2.42, 42.36], [4.91, 2.4, 42.41], [4.23, 3.55, 40.45], [7.94, 1.23, 40.45], [7.24, 2.4, 38.51], [4.93, 2.38, 38.52], [4.23, 3.55, 36.58], [7.94, 1.23, 36.58], [7.24, 2.4, 34.64], [4.93, 2.38, 34.64], [4.23, 3.55, 32.71], [7.95, 1.27, 32.68], [7.26, 2.46, 30.72], [4.93, 2.37, 30.8], [4.13, 3.81, 29.11], [7.96, 1.4, 28.74], [0.99, 11.95, 45.82], [7.84, 11.7, 46.44], [7.23, 12.75, 44.4], [1.91, 10.43, 44.3], [1.22, 11.62, 42.36], [7.92, 11.61, 42.41], [7.24, 12.76, 40.45], [1.92, 10.44, 40.45], [1.22, 11.61, 38.51], [7.94, 11.59, 38.52], [7.24, 12.76, 36.58], [1.92, 10.44, 36.58], [1.22, 11.61, 34.64], [7.94, 11.59, 34.64], [7.24, 12.8, 32.74], [1.9, 10.44, 32.7], [1.2, 11.64, 30.77], [7.93, 11.62, 30.83], [7.17, 13.04, 29.13], [1.8, 10.52, 28.77], [0.99, 5.04, 45.82], [7.84, 4.8, 46.44], [7.23, 5.84, 44.4], [1.91, 3.53, 44.3], [1.22, 4.72, 42.36], [7.92, 4.71, 42.41], [7.24, 5.85, 40.45], [1.92, 3.53, 40.45], [1.22, 4.7, 38.51], [7.94, 4.68, 38.52], [7.24, 5.85, 36.58], [1.92, 3.53, 36.58], [1.22, 4.7, 34.64], [7.94, 4.68, 34.64], [7.24, 5.87, 32.71], [1.9, 3.56, 32.66], [1.2, 4.65, 30.62], [7.92, 4.73, 30.77], [7.03, 6.06, 29.02], [1.89, 3.57, 28.63], [4.0, 0.44, 45.82], [1.82, 0.2, 46.44], [1.21, 1.24, 44.4], [4.92, 12.74, 44.3], [4.23, 0.12, 42.36], [1.9, 0.1, 42.41], [1.22, 1.25, 40.45], [4.93, 12.74, 40.45], [4.23, 0.1, 38.51], [1.92, 0.08, 38.52], [1.22, 1.25, 36.58], [4.93, 12.74, 36.58], [4.23, 0.1, 34.64], [1.92, 0.08, 34.64], [1.24, 1.28, 32.72], [4.92, 12.76, 32.68], [4.28, 0.06, 30.64], [1.96, 0.07, 30.82], [1.22, 1.4, 29.06], [4.96, 12.72, 28.64], [4.0, 7.34, 45.82], [1.82, 7.1, 46.44], [1.21, 8.14, 44.4], [4.92, 5.83, 44.3], [4.23, 7.02, 42.36], [1.9, 7.01, 42.41], [1.22, 8.15, 40.45], [4.93, 5.84, 40.45], [4.23, 7.0, 38.51], [1.92, 6.99, 38.52], [1.22, 8.15, 36.58], [4.93, 5.84, 36.58], [4.23, 7.0, 34.64], [1.92, 6.99, 34.64], [1.21, 8.14, 32.72], [4.91, 5.84, 32.71], [4.23, 6.96, 30.71], [1.9, 6.95, 30.8], [0.9, 8.44, 29.34], [4.77, 5.98, 28.69]], "relaxed_positions_A": [[3.39, 11.43, 7.32], [1.13, 0.56, 8.03], [1.13, 4.01, 8.29], [3.39, 2.32, 9.39], [1.13, 11.55, 9.33], [3.39, 9.52, 10.17], [3.39, 13.23, 10.6], [3.39, 4.84, 11.18], [1.13, 2.05, 11.48], [1.13, 7.49, 12.07], [1.13, 11.14, 12.46], [3.39, 9.21, 13.31], [1.13, 4.6, 13.31], [3.39, 2.66, 14.15], [3.39, 6.31, 14.57], [3.39, 11.75, 15.18], [1.13, 8.97, 15.41], [1.13, 0.6, 16.03], [1.13, 4.25, 16.44], [3.39, 2.3, 17.29], [1.13, 11.51, 17.29], [3.39, 9.56, 18.14], [3.39, 13.21, 18.55], [3.39, 4.84, 19.17], [1.13, 2.06, 19.4], [1.13, 7.5, 20.02], [1.13, 11.15, 20.43], [3.39, 9.21, 21.28], [1.13, 4.6, 21.28], [3.36, 2.53, 22.06], [3.39, 6.27, 22.49], [3.33, 11.91, 23.7], [1.38, 8.91, 23.43], [0.7, 0.84, 24.21], [1.21, 4.37, 24.54], [3.19, 2.27, 25.06], [1.36, 10.93, 25.78], [4.19, 9.43, 26.63], [2.28, 0.13, 27.09], [7.98, 5.27, 26.91], [7.91, 11.43, 7.32], [5.65, 0.56, 8.03], [5.65, 4.01, 8.29], [7.9, 2.32, 9.39], [5.64, 11.55, 9.33], [7.9, 9.52, 10.17], [7.9, 13.23, 10.6], [7.9, 4.84, 11.18], [5.65, 2.05, 11.48], [5.64, 7.49, 12.07], [5.64, 11.14, 12.46], [7.9, 9.21, 13.31], [5.64, 4.6, 13.31], [7.9, 2.66, 14.15], [7.9, 6.31, 14.57], [7.9, 11.75, 15.18], [5.64, 8.97, 15.41], [5.64, 0.6, 16.03], [5.64, 4.25, 16.44], [7.9, 2.3, 17.29], [5.64, 11.51, 17.29], [7.9, 9.56, 18.14], [7.9, 13.21, 18.55], [7.9, 4.84, 19.17], [5.64, 2.06, 19.4], [5.64, 7.5, 20.02], [5.64, 11.15, 20.43], [7.9, 9.21, 21.28], [5.64, 4.6, 21.28], [7.86, 2.8, 22.2], [7.91, 6.37, 22.57], [8.05, 11.71, 23.12], [5.55, 8.97, 23.33], [5.78, 0.57, 24.44], [5.48, 4.27, 24.42], [7.78, 2.59, 25.78], [5.95, 11.37, 25.19], [7.99, 9.25, 25.73], [8.14, 12.59, 26.74], [5.12, 2.4, 27.29], [6.99, 9.64, 45.82], [4.82, 9.4, 46.44], [4.21, 10.44, 44.41], [7.91, 8.13, 44.31], [7.22, 9.32, 42.37], [4.9, 9.31, 42.41], [4.22, 10.46, 40.46], [7.92, 8.14, 40.46], [7.23, 9.3, 38.52], [4.91, 9.29, 38.52], [4.22, 10.46, 36.58], [7.92, 8.14, 36.58], [7.23, 9.3, 34.64], [4.91, 9.29, 34.64], [4.22, 10.47, 32.71], [7.9, 8.15, 32.72], [7.19, 9.32, 30.78], [4.87, 9.26, 30.79], [4.11, 10.55, 29.0], [7.75, 8.26, 28.8], [6.99, 2.74, 45.82], [4.82, 2.5, 46.44], [4.21, 3.54, 44.41], [7.91, 1.23, 44.31], [7.22, 2.42, 42.37], [4.9, 2.4, 42.41], [4.22, 3.55, 40.46], [7.92, 1.23, 40.46], [7.23, 2.4, 38.52], [4.91, 2.38, 38.52], [4.22, 3.55, 36.58], [7.92, 1.23, 36.58], [7.23, 2.4, 34.64], [4.91, 2.38, 34.64], [4.22, 3.54, 32.71], [7.94, 1.26, 32.68], [7.25, 2.46, 30.72], [4.92, 2.35, 30.79], [4.11, 3.8, 29.11], [7.97, 1.39, 28.73], [0.97, 11.94, 45.82], [7.83, 11.7, 46.44], [7.22, 12.75, 44.41], [1.89, 10.43, 44.31], [1.2, 11.62, 42.37], [7.91, 11.61, 42.41], [7.23, 12.76, 40.46], [1.9, 10.44, 40.46], [1.21, 11.61, 38.52], [7.92, 11.59, 38.52], [7.23, 12.76, 36.58], [1.9, 10.44, 36.58], [1.21, 11.61, 34.64], [7.92, 11.59, 34.64], [7.23, 12.79, 32.73], [1.89, 10.43, 32.69], [1.19, 11.62, 30.76], [7.92, 11.61, 30.81], [7.17, 13.01, 29.1], [1.78, 10.5, 28.75], [0.97, 5.04, 45.82], [7.83, 4.8, 46.44], [7.22, 5.84, 44.41], [1.89, 3.53, 44.31], [1.2, 4.72, 42.37], [7.91, 4.7, 42.41], [7.23, 5.85, 40.46], [1.9, 3.53, 40.46], [1.21, 4.7, 38.52], [7.92, 4.68, 38.52], [7.23, 5.85, 36.58], [1.9, 3.53, 36.58], [1.21, 4.7, 34.64], [7.92, 4.68, 34.64], [7.23, 5.86, 32.71], [1.89, 3.56, 32.65], [1.18, 4.65, 30.6], [7.9, 4.72, 30.76], [7.01, 6.06, 29.02], [1.87, 3.57, 28.59], [3.98, 0.44, 45.82], [1.81, 0.19, 46.44], [1.2, 1.24, 44.41], [4.9, 12.73, 44.31], [4.21, 0.11, 42.37], [1.89, 0.1, 42.41], [1.21, 1.25, 40.46], [4.91, 12.74, 40.46], [4.22, 0.1, 38.52], [1.9, 0.08, 38.52], [1.21, 1.25, 36.58], [4.91, 12.74, 36.58], [4.22, 0.1, 34.64], [1.9, 0.08, 34.64], [1.24, 1.27, 32.71], [4.91, 12.75, 32.67], [4.28, 0.03, 30.62], [1.96, 0.05, 30.8], [1.23, 1.4, 29.04], [4.96, 12.68, 28.6], [3.98, 7.34, 45.82], [1.81, 7.1, 46.44], [1.2, 8.14, 44.41], [4.9, 5.83, 44.31], [4.21, 7.02, 42.37], [1.89, 7.01, 42.41], [1.21, 8.15, 40.46], [4.91, 5.83, 40.46], [4.22, 7.0, 38.52], [1.9, 6.98, 38.52], [1.21, 8.15, 36.58], [4.91, 5.83, 36.58], [4.22, 7.0, 34.64], [1.9, 6.98, 34.64], [1.19, 8.14, 32.72], [4.9, 5.84, 32.7], [4.23, 6.95, 30.7], [1.9, 6.94, 30.79], [0.9, 8.4, 29.31], [4.75, 5.97, 28.66]], "largest_force_eV_per_A": 0.071}, "notes_on_the_results": {"warnings": ["LaBr₃'s bare levels, and so the dipole, are those of its partly filled plane, and may be far from a real surface's. So may the line-up, where the crystals hardly bond.", "The joined cell has rearranged, moving an atom of Br in LaBr₃ by 3.9 Å, and another search could end elsewhere.", "The crystals have begun to react or mix, and the values include that. These atoms have lost at least half of their shortest bonds to their own crystal, and are bonded to the other: 1 Br of LaBr₃ (from La to Al)."]}, "run_times": ["structure search with the learned potential PET-MAD and D3 (200 atoms): 869 s on 16 vCPUs (AMD EPYC).", "r²SCAN+rVV10 potentials and edges of a bulk crystal in our DFT code, 2 runs (2 to 8 atoms): 8 to 12 s each on 16 vCPUs (AMD EPYC).", "HSE06 band edges of a bulk crystal in our DFT code, 2 runs (2 to 8 atoms): 4 to 10 s each on 16 vCPUs (AMD EPYC).", "r²SCAN+rVV10 relaxation of a slab in our DFT code, 3 runs (80 to 200 atoms): 39 to 551 s each on 16 vCPUs (Intel Xeon).", "r²SCAN+rVV10 single point of a slab in our DFT code, 3 runs (80 to 200 atoms): 91 to 232 s each on 16 vCPUs (Intel Xeon)."]}